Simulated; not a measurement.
{"formula": "Y12Al7As", "space_group": "I4/mcm", "property": "Bader charges", "method": {"name": "r²SCAN, with Bader's analysis of the density", "program": "our DFT code", "known_error": "In our tests on over 100 crystals, our DFT code's and VASP's mean charges of an element differed by 0.01 e in the median, and by about 0.3 e at most, in perchlorates, where our DFT code's match a calculation with all the electrons."}, "notes": ["Sites are numbered by element in the order of the structure's list, and are given only where an element's atoms differ by 0.05 e or more.", "A Bader charge is not an oxidation state: in a salt it's usually smaller, and in an alloy it also counts how the atoms share the space.", "Our own script averages the atoms' charges, and gives any maximum of the density on a bond between two like atoms of a non-metal or metalloid to those atoms.", "Electrons between the atoms, as in an electride, count as an atom's unless the density has a maximum there."], "caution": "The crystal's structure or ground state is in some doubt; see the notes after the results.", "structure": {"cell": {"a": 11.676, "c": 15.343}, "sites": [["Y", "8g", 0, 0.5, 0.1474], ["Y", "8h", 0.1709, 0.6709, 0], ["Y", "32m", 0.0652, 0.2007, 0.1365], ["Al", "4c", 0, 0, 0], ["Al", "8h", 0.3811, 0.8811, 0], ["Al", "16l", 0.1785, 0.6785, 0.2031], ["As", "4a", 0, 0, 0.25]], "relaxed_in": "r²SCAN", "starting_structure": "a guess, made by putting other elements into another crystal's structure, and relaxing or resizing it with learned potentials"}, "values": {"mean_charges_e": {"Y": 1.4, "Al": -2.11, "As": -1.98}, "charges_of_unlike_sites_e": {"Y1": 1.26, "Y2": 1.43, "Y3": 1.42, "Al1": -2.2, "Al2": -2.41, "Al3": -1.94}, "mean_basin_volumes_Å3": {"Y": 19.1, "Al": 37.4, "As": 31.9}}, "ground_state": {"method": "r²SCAN", "program": "our DFT code", "energy_above_hull_meV_per_atom": 0, "magnetic_order": "ferromagnetic", "kind_of_order_is_decided_in_this_method": false}, "notes_on_the_results": {"notes": ["The remaining notes are on the crystal's structure and ground state.", "The magnetic order is undecided, since the lowest states are too close to rank with confidence. DFT often gives a metal weak moments that the real one lacks, so this one's may not be real."]}, "run_times": {"this_property": ["Our DFT code, r²SCAN single point with Bader charges (40 atoms, 5×5×5 k-mesh, spin-polarised): 1.7 min on 16 vCPUs (AMD EPYC)."]}}